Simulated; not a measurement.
{"series": "Single impacts of Ar at 75 eV on bare faces of the class: metal, along the normal, aimed at a point 0.1 Å from the middle of the widest gap between the top atoms", "what_changes": "the material or face, and with it the cell", "about": "These values are gathered from the members' own records, and the series may have further members that aren't given here. A pair of members is compared in the methods that have both. The methods disagree on it if two put it in opposite orders, each by more than any stated margin, and it's otherwise too close to tell if one is within that margin. Signs are counted likewise. A percentage is null where the mean size is within the margin. Agreement between methods doesn't show that they're right.", "quantities": [{"quantity": "the share of its energy that the projectile takes away, in %", "methods_and_checks": ["Each value is from one trajectory of a neutral atom into a slab at rest, by Born–Oppenheimer dynamics in VASP in the functional that is named. In r²SCAN this method passed our check against measured scattering and trapping of noble gases on Pt and W, which doesn't test damage or sputtering. The periodic cells are small, which can change what leaves and the damage. Such cells were tested against much larger ones with Ar, on a learned potential. Where either cell lost an atom off its top, both lost as many in about 70%. The counts of broken bonds differed by 28% of their mean. Bonds are judged by distance."], "members": [{"member": "bare Cu(111)", "note": "In r²SCAN: The Ar is reflected, and keeps 3.82 eV (5.1% of its energy). Nothing else leaves within 405 fs. No bond is left broken or new.", "r²SCAN": 5.1}, {"member": "bare Mo(110)", "note": "In r²SCAN: The Ar is reflected, and keeps 2.27 eV (3.0% of its energy). Nothing else leaves within 703 fs. Once relaxed, atoms of the slab that have moved by over 1 Å: 1 Mo (it began level with the host's top). The furthest move is 13.51 Å. Bonds between its remaining atoms that are broken: 9 Mo–Mo. New ones: 3 Mo–Mo (2.38 to 2.83 Å). Its own record lists a doubt.", "r²SCAN": 3.0}, {"member": "bare Ru(0001)", "note": "In r²SCAN: The Ar is reflected, and keeps 8.80 eV (11.7% of its energy). Nothing else leaves within 700 fs. Once relaxed, atoms of the slab that have moved by over 1 Å: 1 Ru (it began level with the host's top). The furthest move is 5.87 Å. Bonds between its remaining atoms that are broken: 9 Ru–Ru. New ones: 3 Ru–Ru (2.32 to 2.34 Å). Its own record lists a doubt.", "r²SCAN": 11.7}, {"member": "bare W(110)", "note": "In r²SCAN: The Ar is reflected, and keeps 4.51 eV (6.0% of its energy). Nothing else leaves within 705 fs. Its own record lists a doubt.", "r²SCAN": 6.0}]}, {"quantity": "the projectile's greatest depth beneath the host's highest atom, in Å", "methods_and_checks": ["Each value is from one trajectory of a neutral atom into a slab at rest, by Born–Oppenheimer dynamics in VASP in the functional that is named. In r²SCAN this method passed our check against measured scattering and trapping of noble gases on Pt and W, which doesn't test damage or sputtering."], "members": [{"member": "bare Cu(111)", "r²SCAN": 2.95}, {"member": "bare Mo(110)", "note": "Its own record lists a doubt.", "r²SCAN": 1.13}, {"member": "bare Ru(0001)", "note": "Its own record lists a doubt.", "r²SCAN": 0.93}, {"member": "bare W(110)", "note": "Its own record lists a doubt.", "r²SCAN": 1.79}]}, {"quantity": "the greatest kinetic energy of any of the slab's atoms, in eV", "methods_and_checks": ["Each value is from one trajectory of a neutral atom into a slab at rest, by Born–Oppenheimer dynamics in VASP in the functional that is named. In r²SCAN this method passed our check against measured scattering and trapping of noble gases on Pt and W, which doesn't test damage or sputtering."], "members": [{"member": "bare Cu(111)", "r²SCAN": 17.13}, {"member": "bare Mo(110)", "note": "Its own record lists a doubt.", "r²SCAN": 35.92}, {"member": "bare Ru(0001)", "note": "Its own record lists a doubt.", "r²SCAN": 36.98}, {"member": "bare W(110)", "note": "Its own record lists a doubt.", "r²SCAN": 26.19}]}, {"quantity": "the potential energy at the step with the greatest force on the projectile, in eV", "methods_and_checks": ["Single points in VASP on structures from one r²SCAN trajectory for each member, counted from the slab at rest and the projectile far away. All the methods share those structures, and what an impact leaves is partly chance, so their agreement doesn't make a jump between members a trend. No such energy has been checked against a measurement."], "members": [{"member": "bare Cu(111)", "r²SCAN": 36.24, "r²SCAN+rVV10": 35.92, "PBEsol": 35.13, "RPBE": 39.93}, {"member": "bare Mo(110)", "note": "Its own record lists a doubt.", "r²SCAN": 44.98, "r²SCAN+rVV10": 44.73, "PBEsol": 43.27, "RPBE": 45.95}, {"member": "bare Ru(0001)", "note": "Its own record lists a doubt.", "r²SCAN": 44.99, "r²SCAN+rVV10": 44.72, "PBEsol": 43.66, "RPBE": 46.54}, {"member": "bare W(110)", "note": "Its own record lists a doubt.", "r²SCAN": 51.53, "r²SCAN+rVV10": 51.26, "PBEsol": 49.79, "RPBE": 52.77}], "agreement": {"margin": 0.2, "all methods": {"on_each_member's_sign": {"agree": 4, "disagree": 0}, "on_each_pair's_order": {"agree": 5, "disagree": 0, "too_close_to_tell": 1}}, "r²SCAN+rVV10 against r²SCAN": {"on_each_member's_sign": {"agree": 4, "disagree": 0}, "on_each_pair's_order": {"agree": 5, "disagree": 0, "too_close_to_tell": 1}, "mean_difference": -0.278, "mean_absolute_difference_as_percent_of_the_mean_size": 0.6, "mean_absolute_difference_in_changes_between_members_as_percent_of_their_mean_size": 0.5}, "PBEsol against r²SCAN": {"on_each_member's_sign": {"agree": 4, "disagree": 0}, "on_each_pair's_order": {"agree": 5, "disagree": 0, "too_close_to_tell": 1}, "mean_difference": -1.47, "mean_absolute_difference_as_percent_of_the_mean_size": 3.3, "mean_absolute_difference_in_changes_between_members_as_percent_of_their_mean_size": 4.9}, "RPBE against r²SCAN": {"on_each_member's_sign": {"agree": 4, "disagree": 0}, "on_each_pair's_order": {"agree": 5, "disagree": 0, "too_close_to_tell": 1}, "mean_difference": 1.86, "mean_absolute_difference_as_percent_of_the_mean_size": 4.2, "mean_absolute_difference_in_changes_between_members_as_percent_of_their_mean_size": 18.5}}}, {"quantity": "the lasting energy of the relaxed slab and of all that left it, in eV", "methods_and_checks": ["Single points in VASP on structures from one r²SCAN trajectory for each member, counted from the slab at rest and the projectile far away. All the methods share those structures, and what an impact leaves is partly chance, so their agreement doesn't make a jump between members a trend. No such energy has been checked against a measurement. The periodic cells are small, which can change what leaves and the damage. Such cells were tested against much larger ones with Ar, on a learned potential. Where either cell lost an atom off its top, both lost as many in about 70%. The counts of broken bonds differed by 28% of their mean. Bonds are judged by distance."], "members": [{"member": "bare Cu(111)", "note": "No bond is left broken or new."}, {"member": "bare Mo(110)", "note": "One k-point couples the damage to its periodic images, so each method's value includes +0.52 eV, by which a shifted 2×2 mesh changes r²SCAN's on the same structures. Its own record lists a doubt.", "r²SCAN": 2.97, "r²SCAN+rVV10": 3.06, "PBEsol": 3.04, "RPBE": 2.79}, {"member": "bare Ru(0001)", "note": "One k-point couples the damage to its periodic images, so each method's value includes -0.54 eV, by which a shifted 2×2 mesh changes r²SCAN's on the same structures. Its own record lists a doubt.", "r²SCAN": 3.58, "r²SCAN+rVV10": 3.71, "PBEsol": 3.85, "RPBE": 3.36}, {"member": "bare W(110)", "note": "It's left out, since a chain of replacements filled the periodic image of its own vacancy. Its own record lists a doubt."}], "agreement": {"margin": 0.3, "all methods": {"on_each_member's_sign": {"agree": 2, "disagree": 0}, "on_each_pair's_order": {"agree": 1, "disagree": 0}}, "r²SCAN+rVV10 against r²SCAN": {"on_each_member's_sign": {"agree": 2, "disagree": 0}, "on_each_pair's_order": {"agree": 1, "disagree": 0}, "mean_difference": 0.11, "mean_absolute_difference_as_percent_of_the_mean_size": 3.4, "mean_absolute_difference_in_changes_between_members_as_percent_of_their_mean_size": 6.6}, "PBEsol against r²SCAN": {"on_each_member's_sign": {"agree": 2, "disagree": 0}, "on_each_pair's_order": {"agree": 1, "disagree": 0}, "mean_difference": 0.17, "mean_absolute_difference_as_percent_of_the_mean_size": 5.2, "mean_absolute_difference_in_changes_between_members_as_percent_of_their_mean_size": 32.8}, "RPBE against r²SCAN": {"on_each_member's_sign": {"agree": 2, "disagree": 0}, "on_each_pair's_order": {"agree": 1, "disagree": 0}, "mean_difference": -0.2, "mean_absolute_difference_as_percent_of_the_mean_size": 6.1, "mean_absolute_difference_in_changes_between_members_as_percent_of_their_mean_size": 6.6}}}]}